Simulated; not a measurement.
{"reaction": "IrH3F3 + SiH4 → IrH4F2 + SiH3F", "what": "Exchange of ligands in the gas: F on Ir changes places with H on the Si of SiH4.", "about": "One reaction of two uncharged molecules in the gas. The first is a precursor for atomic layer or chemical vapour deposition, a fragment of one or the product of its earlier exchanges, and the other a co-reactant, etchant, by-product or radical that it may meet. Such reactions run where doses overlap, and are only analogues of those on a surface. The reaction was listed by rule, so the same pair may react faster in another way, and its molecules may never have been made. Each is taken as a monomer, though some, such as BH3 and many of Al's, dimerise. Formulas show which atoms are joined, and no multiple bonds.", "method": {"program": "PySCF 2.15.1, in Gaussian basis sets with density fitting. Elements beyond Kr have scalar-relativistic core potentials, and lighter ones no relativity.", "search": "The learned potential OrbMol-v2 searched each molecule's shapes, conformers and spins. It sought the path from random guesses with the bonds half made, and by drawing the free molecules together, and followed each saddle down on both sides. Isomers of one complex are taken to interconvert freely.", "structures": "The lowest few forms of each molecule and the lowest path's saddles were relaxed in ωB97X-D3(BJ), in def2-TZVP with def2-SVP on C and H. So were that path's intermediates, and the reactants' complex and the deepest one where the potential binds them by over 34 kJ/mol, in one whole spin. That functional also gave the harmonic vibrations (by finite differences), the dipoles, the Mayer bond orders and the Hirshfeld charges, whose free atoms are spherical, spin-restricted Hartree–Fock ones.", "energies": "Single points on those structures in def2-TZVPD, with no counterpoise correction. ωB97M-V is the main method, and each molecule has the spin that is lowest in it. Open shells are unrestricted, and so is a singlet saddle, pair's complex or molecule with a partly filled d shell, where ωB97X-D3(BJ) finds that lower. Those states were tested for stability only in that functional, from which the others start. The d⁰ molecules of Cr, Ru and Os were tested too, unless a doubt says otherwise, but are taken as open shells only where all four functionals prefer that by 8 kJ/mol or more, since exact exchange favours it. Other singlet molecules are restricted and untested. r²SCAN has no exact exchange, and usually puts barriers too low. Spin–orbit coupling is left out, but for the levels of free O, OH and halogen atoms, which are from separate first-order PBE0 runs in our DFT code.", "CCSD(T)": "On restricted Hartree–Fock orbitals with a frozen core, in def2-TZVPP, plus MP2's change on going to def2-QZVPP. It isn't extrapolated to a complete basis. Transition metals' outer s and p shells, and the d shells of Ga to Br and In to I, are correlated in these valence bases with no counterpoise correction, which overbinds their saddles and complexes (by up to 26 kJ/mol, or 39%, in a few tests in MP2).", "thermal_terms": "Ideal gases at 1 bar, of rigid rotors with unscaled harmonic vibrations, each in one conformer. The entropy of modes under about 100 cm⁻¹ is damped by Grimme's formula. All the methods share these terms."}, "known_errors": ["Against measurements on small molecules, ωB97M-V missed three of our five marks. Its reaction enthalpies are off by 7 kJ/mol on average (8%) in 27 cases with no transition metal, which passed, and by 20 (24%) in 14 with one, which missed. Its 16 rates of abstraction are off threefold on average, which passed. Its 12 other rates are off twentyfold, and their changes between like cases by 106%, which missed. The worst are its only two of transition metals: Ti(NMe2)4 with NH3 is ten million times too slow, for no known reason, and Fe(CO)4 with H2, which changes spin, 20,000 times too fast. Its 20 activation energies are off by 7 kJ/mol (42%), which missed. In that order CCSD(T), which lacks that Ti case, is off by 6%, 16%, elevenfold, eightfold and 21%. Four more cases have no calculated rate. Nearly all the rates are of silanes and germanes, and none is of Mo, W, Ru, Rh or Ir, nor of an exchange between centres, a silylation, an addition to an oxo or a transfer of O.", "In 47 random cases with a rate, most of them small, a separate search from other random starts gave one over ten times higher in 1 (2%), by 300,000 times, and over ten times lower in 2.", "DFT refines only the potential's lowest saddle for a stage, unless that fails. "], "caution": "Some of these results are doubtful; see the notes after them.", "molecules": {"IrH3F3": {"spin": "quartet", "reacting_bonds": ["Ir–F 1.91 Å, order 0.81"], "charges_e": ["Ir +0.54"], "dipole_D": 2.81, "symmetry_number": 3}, "SiH4": {"spin": "singlet", "reacting_bonds": ["Si–H 1.48 Å, order 0.96"], "charges_e": ["Si +0.29"], "dipole_D": 0.0, "symmetry_number": 12}, "IrH4F2": {"spin": "quartet", "reacting_bonds": ["Ir–H 1.64 Å, order 0.79"], "charges_e": ["Ir +0.41"], "dipole_D": 2.17, "symmetry_number": 2}, "SiH3F": {"spin": "singlet", "reacting_bonds": ["Si–F 1.61 Å, order 1.06"], "charges_e": ["Si +0.43"], "dipole_D": 1.32, "symmetry_number": 3}}, "reaction_enthalpy_at_298_K_kJ_mol": {"ωB97M-V": -137.4, "PW6B95-D3(BJ)": -128.6, "PBE0-D3(BJ)": -127.2, "r²SCAN-D4": -113.2, "CCSD(T)": -142.1, "range": "28.9 kJ/mol, 22% of their mean size", "signs": "agree"}, "of_which_zero_point_kJ_mol": -2.1, "reaction_entropy_at_298_K_J_mol_K": 21.6, "ωB97M-V_reaction_free_energy_at_1_bar_kJ_mol": {"100 °C": -145.5, "200 °C": -147.6, "300 °C": -149.8, "400 °C": -151.9}, "paths": [{"whole_spin": "quartet", "tries": 216, "path": "The lowest found, which DFT didn't confirm whole, so it has no rate. A lower one may exist.", "another_search": "Those tries were in two searches, of which the other found no path.", "stages": [{"saddle_between": "the reactants' complex and an intermediate that of the reacting bonds has only the old Ir–F and the new Si–F, by descents in DFT", "imaginary_mode_cm-1": "92i", "enthalpy_over_the_free_reactants_at_298_K_kJ_mol": {"ωB97M-V": -53.0, "PW6B95-D3(BJ)": -47.4, "PBE0-D3(BJ)": -41.2, "r²SCAN-D4": -26.7, "CCSD(T)": -43.5, "range": "26.3 kJ/mol, 62% of their mean size", "signs": "agree"}, "of_which_zero_point_kJ_mol": -3.2, "entropy_at_298_K_J_mol_K": -135.0, "other_bonds_between_the_two": ["F–Si 2.18 Å, order 0.31"], "charge_on_the_first_reactants_atoms_e": -0.12, "spin_on_them": 2.04, "structure_Å": "Ir 0.00 0.00 0.00; F -1.12 0.93 -1.42; F -0.15 1.22 1.46; F -2.08 -0.81 0.01; H 1.45 0.49 -0.20; H 0.75 -1.21 0.65; H 0.75 -0.73 -1.18; Si -3.06 -0.01 -1.15; H -3.19 1.39 -0.49; H -2.65 -0.64 -2.43; H -3.63 1.35 -1.97; H -4.35 -0.62 -0.74"}, {"no_saddle_in_DFT": "The potential has one between an intermediate that of the reacting bonds has only the old Ir–F and the new Si–F and the products' complex. DFT converged one from it, but its descents didn't reach those minima.", "electronic_energy_of_the_potentials_saddle_over_the_free_reactants_kJ_mol": {"ωB97M-V": -38.7, "PBE0-D3(BJ)": -29.4, "r²SCAN-D4": -10.1, "range": "28.6 kJ/mol, 110% of their mean size", "signs": "agree"}}], "lowest_complexes_found": [{"what": "an intermediate that of the reacting bonds has only the old Ir–F and the new Si–F", "enthalpy_over_the_free_reactants_at_298_K_kJ_mol": {"ωB97M-V": -77.0, "PW6B95-D3(BJ)": -65.2, "PBE0-D3(BJ)": -56.3, "r²SCAN-D4": -32.7, "range": "44.3 kJ/mol, 77% of their mean size", "signs": "agree"}, "entropy_at_298_K_J_mol_K": -74.9, "charge_on_the_first_reactants_atoms_e": -0.23, "spin_on_them": 2.03}]}], "doubts": ["An open 5d shell has strong spin–orbit coupling, which is left out, and can move these energies by tens of kJ/mol.", "Some of these results are doubtful; see the notes after them."], "notes_on_the_results": {"caution": ["No doublet minimum was found for IrH3F3. In ωB97X-D3(BJ) every such start rearranged, the best to a form at least 206 kJ/mol lower, in which a new H–H bond has formed. So the values below are for a high-lying quartet, and not for what would really be there. No doublet minimum was found for IrH4F2. In ωB97X-D3(BJ) every such start rearranged, the best to a form at least 242 kJ/mol lower, in which a new H–H bond has formed. So the values below are for a high-lying quartet, and not for what the pair would really form."], "doubts": ["In ωB97X-D3(BJ) IrH3F3 has a doublet form at least 206 kJ/mol lower, in which a new H–H bond has formed, so it may not last.", "In ωB97X-D3(BJ) IrH4F2 has a doublet form at least 242 kJ/mol lower, in which a new H–H bond has formed, so it may not last."]}, "run_times": ["search over shapes, conformers and spins, with the learned potential OrbMol-v2, 4 runs (5 to 7 atoms): 13 to 43 s each on 4 vCPUs (AMD EPYC, Intel Xeon).", "ωB97X-D3(BJ) relaxations and vibrations, and single points in four functionals, in PySCF, 2 runs (7 atoms): 1,052 to 1,495 s each on 16 vCPUs (AMD EPYC).", "ωB97X-D3(BJ) relaxations and vibrations, and single points in four functionals, in PySCF, 2 runs (5 atoms): 24 to 30 s each on 4 vCPUs (AMD EPYC).", "search for a reaction's path, with the learned potential OrbMol-v2, 2 runs (12 atoms): 177 to 285 s each on 16 vCPUs (AMD EPYC, Intel Xeon).", "ωB97X-D3(BJ) saddle search and vibrations, and single points in four functionals, in PySCF, 2 runs (12 atoms): 2,488 to 6,136 s each on 8 vCPUs (AMD EPYC).", "ωB97X-D3(BJ) relaxation of a complex, its vibrations, and single points in four functionals, in PySCF (12 atoms): 1,020 s on 8 vCPUs (AMD EPYC).", "CCSD(T) in a triple-zeta basis, and MP2 in that and a quadruple-zeta one, in PySCF (12 atoms): 8,077 s on 16 vCPUs (Intel Xeon).", "CCSD(T) in a triple-zeta basis, and MP2 in that and a quadruple-zeta one, in PySCF, 2 runs (7 atoms): 1,055 to 2,019 s each on 8 vCPUs (Intel Xeon).", "CCSD(T) in a triple-zeta basis, and MP2 in that and a quadruple-zeta one, in PySCF, 2 runs (5 atoms): 18 to 38 s each on 4 vCPUs (AMD EPYC)."]}